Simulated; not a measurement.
{"material": "amorphous Si₈₀Sc₂₀ oxynitride with 22% N", "family": "silicate, aluminate and oxynitride glasses", "design": {"Al": 0, "Mg": 0, "Sr": 0, "La": 0, "Y": 0, "Sc": 20, "Ta": 0, "Ti": 0, "nitrogen": 22}, "nominal_atomic_percent": {"Si": 29.5, "Sc": 7.38, "O": 49.24, "N": 13.89}, "method": "One small cell of this glass, which a learned potential quenched from the melt. r²SCAN in the DFT code relaxed the atoms without spin, in a cell whose volume the potential had set, and HSE06 was run on the result. A gap lies between a cell's highest filled and lowest empty levels at Γ, so tail and defect states count. The formation energy is from the elements' crystals and O₂ and N₂ molecules, with no correction. The quench is many orders of magnitude faster than any real melt's, and the glass has no hydrogen or pores, so a deposited film may be denser or lighter. This composition may crystallise, unmix or lose nitrogen when it is really melted.", "check_against_measurements": "None of these values has been checked against measurements.", "atoms_in_the_cell": {"N": 12, "O": 41, "Sc": 6, "Si": 25}, "shows_crystalline_order": false, "formation_energy_ev_per_atom": -2.519, "r2scan_gap_ev": 3.123, "hse06_gap_ev": 4.315, "relaxation": {"converged": true, "steps": 9, "energy_change_ev": -0.15, "largest_force_left_ev_per_angstrom": 0.02}, "structure_from_the_learned_potential": {"cubic_cell_side_angstrom": 10.393, "positions_angstrom": {"N": [[8.039, 5.775, 6.164], [1.443, 1.758, 6.26], [6.275, 8.792, 3.111], [3.22, 8.904, 2.876], [5.714, 7.31, 5.877], [4.541, 9.686, 4.842], [2.912, 4.999, 9.656], [5.404, 0.61, 2.21], [8.163, 0.805, 3.413], [7.401, 9.357, 5.67], [5.56, 3.258, 2.663], [0.37, 2.466, 3.719]], "O": [[0.208, 10.207, 2.687], [1.806, 9.465, 5.262], [4.047, 7.467, 8.7], [4.611, 5.048, 4.606], [3.616, 2.674, 0.769], [4.42, 8.448, 0.661], [9.78, 6.524, 10.384], [9.493, 1.994, 1.355], [3.208, 2.793, 4.284], [8.659, 4.125, 3.804], [4.871, 10.095, 9.208], [9.811, 7.754, 7.085], [1.01, 10.293, 7.673], [7.797, 8.385, 9.008], [2.285, 9.096, 9.671], [1.138, 4.309, 5.097], [0.016, 1.857, 8.998], [7.749, 9.769, 1.078], [3.13, 7.208, 5.109], [9.913, 9.449, 10.1], [7.2, 3.612, 7.513], [7.729, 5.802, 8.84], [5.931, 1.959, 0.08], [0.575, 4.886, 2.348], [1.41, 0.921, 0.648], [7.81, 1.618, 6.041], [8.07, 4.583, 0.78], [1.634, 6.69, 7.972], [5.694, 1.607, 7.756], [9.817, 0.061, 5.426], [2.168, 7.107, 1.33], [4.863, 6.66, 2.333], [2.571, 2.295, 8.709], [7.206, 7.0, 0.949], [5.606, 2.814, 5.412], [1.168, 3.431, 0.229], [9.943, 5.987, 4.42], [9.819, 4.572, 7.684], [7.571, 0.503, 9.217], [3.838, 5.535, 7.04], [7.306, 6.326, 3.492]], "Sc": [[1.186, 9.47, 1.139], [1.067, 5.545, 0.597], [0.508, 8.392, 8.598], [7.695, 7.724, 7.099], [0.224, 5.953, 6.508], [7.646, 3.343, 2.143]], "Si": [[3.617, 7.599, 1.792], [0.047, 4.325, 3.739], [6.547, 2.424, 6.65], [8.215, 6.022, 0.028], [2.734, 3.371, 9.969], [4.408, 6.26, 5.681], [6.443, 7.142, 2.378], [7.049, 10.285, 2.41], [4.737, 3.482, 4.189], [8.227, 4.842, 7.575], [3.134, 6.11, 8.398], [8.273, 9.593, 9.929], [1.288, 1.59, 7.989], [0.891, 0.136, 6.014], [5.01, 2.172, 1.455], [4.695, 9.79, 3.113], [8.335, 5.638, 4.539], [3.89, 8.831, 9.57], [8.235, 0.328, 5.169], [5.985, 8.732, 5.073], [0.335, 2.008, 0.216], [3.085, 8.749, 4.638], [1.667, 2.738, 4.856], [5.99, 0.916, 9.184], [9.879, 1.224, 2.875]]}}, "structure_relaxed_by_dft": {"cubic_cell_side_angstrom": 10.393, "positions_angstrom": {"N": [[8.118, 5.81, 6.206], [1.427, 1.781, 6.238], [6.273, 8.783, 3.112], [3.203, 8.914, 2.835], [5.701, 7.311, 5.89], [4.532, 9.673, 4.817], [2.941, 5.011, 9.624], [5.404, 0.579, 2.177], [8.169, 0.79, 3.397], [7.393, 9.371, 5.672], [5.565, 3.23, 2.672], [0.35, 2.459, 3.705]], "O": [[0.199, 10.185, 2.674], [1.781, 9.484, 5.216], [4.062, 7.5, 8.654], [4.6, 5.054, 4.595], [3.648, 2.654, 0.728], [4.453, 8.379, 0.656], [9.759, 6.478, 0.018], [9.51, 1.988, 1.346], [3.191, 2.803, 4.263], [8.63, 4.12, 3.86], [4.914, 10.104, 9.267], [9.801, 7.804, 7.117], [1.045, 10.31, 7.649], [7.758, 8.365, 9.025], [2.323, 9.089, 9.706], [1.106, 4.317, 5.081], [0.04, 1.864, 8.997], [7.758, 9.76, 1.063], [3.118, 7.215, 5.083], [9.924, 9.432, 10.074], [7.202, 3.621, 7.507], [7.694, 5.772, 8.88], [6.006, 1.965, 0.108], [0.485, 4.844, 2.33], [1.433, 0.923, 0.648], [7.799, 1.642, 6.01], [8.045, 4.565, 0.814], [1.632, 6.718, 7.973], [5.711, 1.598, 7.769], [9.801, 0.08, 5.435], [2.17, 7.058, 1.332], [4.845, 6.652, 2.378], [2.589, 2.307, 8.684], [7.196, 6.972, 0.99], [5.575, 2.83, 5.433], [1.205, 3.432, 0.228], [9.93, 6.001, 4.402], [9.821, 4.608, 7.742], [7.61, 0.488, 9.188], [3.815, 5.544, 7.011], [7.28, 6.306, 3.518]], "Sc": [[1.174, 9.484, 1.131], [1.039, 5.531, 0.623], [0.579, 8.407, 8.573], [7.695, 7.746, 7.123], [0.154, 5.996, 6.525], [7.655, 3.341, 2.178]], "Si": [[3.613, 7.571, 1.783], [0.008, 4.342, 3.754], [6.544, 2.427, 6.654], [8.196, 6.006, 0.055], [2.762, 3.39, 9.942], [4.394, 6.273, 5.666], [6.423, 7.128, 2.404], [7.049, 10.259, 2.394], [4.725, 3.483, 4.197], [8.226, 4.847, 7.612], [3.144, 6.136, 8.381], [8.285, 9.572, 9.914], [1.307, 1.61, 7.973], [0.885, 0.159, 6.001], [5.027, 2.164, 1.438], [4.705, 9.751, 3.089], [8.327, 5.656, 4.564], [3.928, 8.826, 9.582], [8.22, 0.339, 5.162], [5.969, 8.736, 5.099], [0.368, 2.017, 0.218], [3.076, 8.757, 4.606], [1.643, 2.759, 4.835], [6.037, 0.918, 9.197], [9.884, 1.21, 2.866]]}}, "run_times": ["a learned potential's quench at 7 K/ps in LAMMPS, 4 melts to a run, 4 runs (399 to 401 atoms): 3,797 to 4,930 s each on 4 vCPUs (AMD EPYC).", "a learned potential's quench of 6 small cells in LAMMPS (84 atoms): 305 s on 4 vCPUs (AMD EPYC).", "r²SCAN relaxation, 6 runs (76 to 84 atoms): 24 to 64 s each on 16 vCPUs (AMD EPYC, Intel Xeon).", "r²SCAN single point, 6 runs (76 to 84 atoms): 6 to 14 s each on 16 vCPUs (AMD EPYC, Intel Xeon).", "HSE06 single point, 6 runs (76 to 84 atoms): 14 to 35 s each on 16 vCPUs (AMD EPYC, Intel Xeon)."]}